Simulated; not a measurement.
{"series": "Adsorption of Hacac on monoclinic HfO₂(-111), beyond DFT", "what_changes": "how the surface is ended", "about": "These values are gathered from the members' own records, and the series may have further members that aren't given here. A pair of members is compared in the methods that have both. The methods disagree on it if two put it in opposite orders, each by more than any stated margin, and it's otherwise too close to tell if one is within that margin. Signs are counted likewise. A percentage is null where the mean size is within the margin. Agreement between methods doesn't show that they're right.", "quantities": [{"quantity": "adsorption energy, in eV", "methods_and_checks": ["Plane-wave PAW DFT, with one adsorbate in a periodic slab's cell. A learned potential proposed the poses, r²SCAN+rVV10 relaxed the best, and the other functionals took its lowest structure, which they relaxed again on metals and left as it was elsewhere, so another form may be lower in them. Each value is for the lowest structure found in which the adsorbate stays whole, counted from the clean slab and the free adsorbate, and is negative for binding. A member that reacted in every start, or in effect in its lowest structure, is missing. Reactions weren't searched for and no barrier was calculated, so a member with no remark on a lower product may be only metastable too. Members can also differ in their cell, as each one's coverage shows, and unlike surfaces in their slab's thickness and in how fully they're ended. The methods beyond DFT are single points on r²SCAN+rVV10's structures. The RPA takes the whole slab and PBEsol's orbitals, and rSE adds renormalised single excitations. A CCSD(T)-corrected value is RPA+rSE's on the slab, or failing that r²SCAN+rVV10's, plus CCSD(T)'s difference from it on a capped cluster."], "members": [{"member": "bare monoclinic HfO₂(-111)", "note": "0.8 per nm²; O bonded to the surface's Hf at 2.23 Å; the search also met a lower product of a reaction, at -2.88 eV in r²SCAN+rVV10; in RPA+rSE its class is unchecked against measurements", "RPA+rSE": -2.24, "RPA": -2.04, "r²SCAN+rVV10": -2.18, "rev-vdW-DF2": -1.72, "RPBE-D3": -1.23, "HSE06-D3": -2.23, "ωB97M-V": -2.46}, {"member": "chlorinated monoclinic HfO₂(-111), with 2.3 terminal Cl and 6.9 bridging Cl per nm²", "note": "0.8 per nm²; no bond to the surface; in r²SCAN+rVV10 its class is unchecked against measurements; in RPA+rSE its class is unchecked against measurements", "RPA+rSE": -0.55, "RPA": -0.47, "r²SCAN+rVV10": -0.56, "rev-vdW-DF2": -0.48, "RPBE-D3": -0.49, "HSE06-D3": -0.62, "ωB97M-V": -0.64}, {"member": "fluorinated monoclinic HfO₂(-111), with 18.3 F per nm²", "note": "0.8 per nm²; O bonded to the surface's Hf at 1.98 Å, hydrogen-bonded, with 3 Hf–O and 2 Hf–F bonds of the slab opened; counted from a metastable form of the clean slab; in r²SCAN+rVV10 its class is unchecked against measurements; in RPA+rSE its class is unchecked against measurements", "RPA+rSE": -1.38, "RPA": -1.42, "r²SCAN+rVV10": -1.54, "rev-vdW-DF2": -1.42, "RPBE-D3": -1.48, "HSE06-D3": -1.57, "ωB97M-V": -1.68}, {"member": "hydroxylated monoclinic HfO₂(-111), with 2.3 terminal OH and 2.3 bridging OH per nm²", "note": "0.8 per nm²; O bonded to the surface's Hf at 2.09 Å, with 1 O–H bond of the slab opened; the search also met a lower product of a reaction, at -2.06 eV in r²SCAN+rVV10; in r²SCAN+rVV10 its class is unchecked against measurements; in RPA+rSE its class is unchecked against measurements", "RPA+rSE": -1.45, "RPA": -1.39, "r²SCAN+rVV10": -1.52, "rev-vdW-DF2": -1.12, "RPBE-D3": -0.76, "HSE06-D3": -1.59, "ωB97M-V": -1.68}, {"member": "hydroxylated monoclinic HfO₂(-111), with 2.3 terminal OH, 2.3 bridging OH and 2.3 H₂O per nm²", "note": "0.8 per nm²; O bonded to the surface's Hf at 2.23 Å, hydrogen-bonded; the search also met a lower product of a reaction, at -1.47 eV in r²SCAN+rVV10; in r²SCAN+rVV10 its class is unchecked against measurements; in RPA+rSE its class is unchecked against measurements", "RPA+rSE": -1.24, "RPA": -1.04, "r²SCAN+rVV10": -1.25, "rev-vdW-DF2": -1.01, "RPBE-D3": -0.9, "HSE06-D3": -1.23, "ωB97M-V": -1.31}], "agreement": {"margin": 0.05, "all methods": {"on_each_member's_sign": {"agree": 5, "disagree": 0}, "on_each_pair's_order": {"agree": 7, "disagree": 3}}, "RPA against RPA+rSE": {"on_each_member's_sign": {"agree": 5, "disagree": 0}, "on_each_pair's_order": {"agree": 9, "disagree": 0, "too_close_to_tell": 1}, "mean_difference": 0.1, "mean_absolute_difference_as_percent_of_the_mean_size": 8.5, "mean_absolute_difference_in_changes_between_members_as_percent_of_their_mean_size": 17.3}, "r²SCAN+rVV10 against RPA+rSE": {"on_each_member's_sign": {"agree": 5, "disagree": 0}, "on_each_pair's_order": {"agree": 9, "disagree": 0, "too_close_to_tell": 1}, "mean_difference": -0.038, "mean_absolute_difference_as_percent_of_the_mean_size": 4.5, "mean_absolute_difference_in_changes_between_members_as_percent_of_their_mean_size": 13.9}, "rev-vdW-DF2 against RPA+rSE": {"on_each_member's_sign": {"agree": 5, "disagree": 0}, "on_each_pair's_order": {"agree": 9, "disagree": 1}, "mean_difference": 0.222, "mean_absolute_difference_as_percent_of_the_mean_size": 17.3, "mean_absolute_difference_in_changes_between_members_as_percent_of_their_mean_size": 38.4}, "RPBE-D3 against RPA+rSE": {"on_each_member's_sign": {"agree": 5, "disagree": 0}, "on_each_pair's_order": {"agree": 7, "disagree": 3}, "mean_difference": 0.4, "mean_absolute_difference_as_percent_of_the_mean_size": 32.1, "mean_absolute_difference_in_changes_between_members_as_percent_of_their_mean_size": 79.4}, "HSE06-D3 against RPA+rSE": {"on_each_member's_sign": {"agree": 5, "disagree": 0}, "on_each_pair's_order": {"agree": 9, "disagree": 0, "too_close_to_tell": 1}, "mean_difference": -0.076, "mean_absolute_difference_as_percent_of_the_mean_size": 6.1, "mean_absolute_difference_in_changes_between_members_as_percent_of_their_mean_size": 15.3}, "ωB97M-V against RPA+rSE": {"on_each_member's_sign": {"agree": 5, "disagree": 0}, "on_each_pair's_order": {"agree": 9, "disagree": 0, "too_close_to_tell": 1}, "mean_difference": -0.182, "mean_absolute_difference_as_percent_of_the_mean_size": 13.3, "mean_absolute_difference_in_changes_between_members_as_percent_of_their_mean_size": 16.7}}}]}